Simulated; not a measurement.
{"series": "Reactions of TiCpCl3 in the gas: exchange at Ti–Cl", "what_changes": "the other molecule", "about": "These values are gathered from the members' own records, and the series may have further members that aren't given here. A pair of members is compared in the methods that have both. The methods disagree on it if two put it in opposite orders, each by more than any stated margin, and it's otherwise too close to tell if one is within that margin. Signs are counted likewise. A percentage is null where the mean size is within the margin. Agreement between methods doesn't show that they're right.", "quantities": [{"quantity": "the reaction's enthalpy at 298 K, in kJ/mol", "methods_and_checks": ["Single points in def2-TZVPD in PySCF, on ωB97X-D3(BJ) structures (or in a few cases ωB97X-V's) that the learned potential OrbMol-v2 proposed, with harmonic thermal terms. Each is one reaction of free molecules in the gas, which was listed by rule, and the pair may react faster in another way. Against measurements on small molecules, ωB97M-V missed three of our five marks. Its reaction enthalpies are off by 7 kJ/mol on average (8%) in 27 cases with no transition metal, which passed, and by 20 (24%) in 14 with one, which missed. Its 16 rates of abstraction are off threefold on average, which passed. Its 12 other rates are off twentyfold, and their changes between like cases by 106%, which missed. The worst are its only two of transition metals: Ti(NMe2)4 with NH3 is ten million times too slow, for no known reason, and Fe(CO)4 with H2, which changes spin, 20,000 times too fast. Its 20 activation energies are off by 7 kJ/mol (42%), which missed. In that order CCSD(T), which lacks that Ti case, is off by 6%, 16%, elevenfold, eightfold and 21%. Four more cases have no calculated rate. Nearly all the rates are of silanes and germanes, and none is of Mo, W, Ru, Rh or Ir, nor of an exchange between centres, a silylation, an addition to an oxo or a transfer of O."], "members": [{"member": "TiCpCl3 + Al(CH3)3 → Ti(CH3)CpCl2 + Al(CH3)2Cl (Cp is cyclopentadienyl, C5H5)", "note": "Its own record has doubts.", "ωB97M-V": -16.7, "PW6B95-D3(BJ)": -8.4, "PBE0-D3(BJ)": -7.8, "r²SCAN-D4": -4.5}, {"member": "TiCpCl3 + AlH3 → TiHCpCl2 + AlH2Cl (Cp is cyclopentadienyl, C5H5)", "note": "Its own record has doubts.", "ωB97M-V": -21.7, "PW6B95-D3(BJ)": -9.7, "PBE0-D3(BJ)": -9.6, "r²SCAN-D4": -3.4}, {"member": "TiCpCl3 + BH3 → TiHCpCl2 + BH2Cl (Cp is cyclopentadienyl, C5H5)", "ωB97M-V": 42.6, "PW6B95-D3(BJ)": 52.0, "PBE0-D3(BJ)": 50.7, "r²SCAN-D4": 60.6}, {"member": "TiCpCl3 + CH3OH → Ti(CH3O)CpCl2 + HCl (Cp is cyclopentadienyl, C5H5)", "ωB97M-V": -1.2, "PW6B95-D3(BJ)": 3.1, "PBE0-D3(BJ)": 4.2, "r²SCAN-D4": -1.9}, {"member": "TiCpCl3 + HBr → TiCpBrCl2 + HCl (Cp is cyclopentadienyl, C5H5)", "ωB97M-V": -1.0, "PW6B95-D3(BJ)": -3.1, "PBE0-D3(BJ)": -3.2, "r²SCAN-D4": -0.8}, {"member": "TiCpCl3 + HCOOH → Ti(HCOO)CpCl2 + HCl (Cp is cyclopentadienyl, C5H5)", "ωB97M-V": 16.5, "PW6B95-D3(BJ)": 20.1, "PBE0-D3(BJ)": 23.0, "r²SCAN-D4": 18.8}, {"member": "TiCpCl3 + HI → TiCpCl2I + HCl (Cp is cyclopentadienyl, C5H5)", "ωB97M-V": 10.0, "PW6B95-D3(BJ)": 4.0, "PBE0-D3(BJ)": 3.7, "r²SCAN-D4": 9.6}, {"member": "TiCpCl3 + N2H4 → Ti(NH2NH)CpCl2 + HCl (Cp is cyclopentadienyl, C5H5)", "note": "Its own record has doubts.", "ωB97M-V": 11.6, "PW6B95-D3(BJ)": 14.5, "PBE0-D3(BJ)": 16.4, "r²SCAN-D4": 16.0}, {"member": "TiCpCl3 + Si2H6 → Ti(SiH3)CpCl2 + SiH3Cl (Cp is cyclopentadienyl, C5H5)", "ωB97M-V": 34.1, "PW6B95-D3(BJ)": 46.7, "PBE0-D3(BJ)": 51.0, "r²SCAN-D4": 63.3}, {"member": "TiCpCl3 + Si2H6 → TiHCpCl2 + SiH3SiH2Cl (Cp is cyclopentadienyl, C5H5)", "ωB97M-V": 55.6, "PW6B95-D3(BJ)": 68.4, "PBE0-D3(BJ)": 67.9, "r²SCAN-D4": 78.1}, {"member": "TiCpCl3 + SiH3N(CH3)2 → Ti(N(CH3)2)CpCl2 + SiH3Cl (Cp is cyclopentadienyl, C5H5)", "ωB97M-V": 0.8, "PW6B95-D3(BJ)": 0.8, "PBE0-D3(BJ)": 2.8, "r²SCAN-D4": 2.0}, {"member": "TiCpCl3 + SiH4 → Ti(SiH3)CpCl2 + HCl (Cp is cyclopentadienyl, C5H5)", "ωB97M-V": 126.9, "PW6B95-D3(BJ)": 133.6, "PBE0-D3(BJ)": 128.8, "r²SCAN-D4": 148.8}, {"member": "TiCpCl3 + Zn(C2H5)2 → Ti(C2H5)CpCl2 + Zn(C2H5)Cl (Cp is cyclopentadienyl, C5H5)", "ωB97M-V": -17.7, "PW6B95-D3(BJ)": -11.8, "PBE0-D3(BJ)": -9.8, "r²SCAN-D4": -3.9}], "agreement": {"margin": 4.0, "all methods": {"on_each_member's_sign": {"agree": 7, "disagree": 0, "too_close_to_tell": 6}, "on_each_pair's_order": {"agree": 61, "disagree": 0, "too_close_to_tell": 17}}, "PW6B95-D3(BJ) against ωB97M-V": {"on_each_member's_sign": {"agree": 9, "disagree": 0, "too_close_to_tell": 4}, "on_each_pair's_order": {"agree": 69, "disagree": 0, "too_close_to_tell": 9}, "mean_difference": 5.42, "mean_absolute_difference_as_percent_of_the_mean_size": 24.3, "mean_absolute_difference_in_changes_between_members_as_percent_of_their_mean_size": 16.1}, "PBE0-D3(BJ) against ωB97M-V": {"on_each_member's_sign": {"agree": 9, "disagree": 0, "too_close_to_tell": 4}, "on_each_pair's_order": {"agree": 68, "disagree": 0, "too_close_to_tell": 10}, "mean_difference": 6.02, "mean_absolute_difference_as_percent_of_the_mean_size": 26.7, "mean_absolute_difference_in_changes_between_members_as_percent_of_their_mean_size": 17.1}, "r²SCAN-D4 against ωB97M-V": {"on_each_member's_sign": {"agree": 8, "disagree": 0, "too_close_to_tell": 5}, "on_each_pair's_order": {"agree": 63, "disagree": 0, "too_close_to_tell": 15}, "mean_difference": 11.0, "mean_absolute_difference_as_percent_of_the_mean_size": 40.7, "mean_absolute_difference_in_changes_between_members_as_percent_of_their_mean_size": 28.7}}}, {"quantity": "the enthalpy of the fastest path's highest saddle over the free reactants at 298 K, in kJ/mol", "methods_and_checks": ["Single points in def2-TZVPD in PySCF, on ωB97X-D3(BJ) structures (or in a few cases ωB97X-V's) that the learned potential OrbMol-v2 proposed, with harmonic thermal terms. Each is one reaction of free molecules in the gas, which was listed by rule, and the pair may react faster in another way. Against measurements on small molecules, ωB97M-V missed three of our five marks. Its reaction enthalpies are off by 7 kJ/mol on average (8%) in 27 cases with no transition metal, which passed, and by 20 (24%) in 14 with one, which missed. Its 16 rates of abstraction are off threefold on average, which passed. Its 12 other rates are off twentyfold, and their changes between like cases by 106%, which missed. The worst are its only two of transition metals: Ti(NMe2)4 with NH3 is ten million times too slow, for no known reason, and Fe(CO)4 with H2, which changes spin, 20,000 times too fast. Its 20 activation energies are off by 7 kJ/mol (42%), which missed. In that order CCSD(T), which lacks that Ti case, is off by 6%, 16%, elevenfold, eightfold and 21%. Four more cases have no calculated rate. Nearly all the rates are of silanes and germanes, and none is of Mo, W, Ru, Rh or Ir, nor of an exchange between centres, a silylation, an addition to an oxo or a transfer of O."], "members": [{"member": "TiCpCl3 + Al(CH3)3 → Ti(CH3)CpCl2 + Al(CH3)2Cl (Cp is cyclopentadienyl, C5H5)", "note": "Its own record has doubts.", "ωB97M-V": -3.4, "PW6B95-D3(BJ)": -7.2, "PBE0-D3(BJ)": 0.3, "r²SCAN-D4": 7.1}, {"member": "TiCpCl3 + AlH3 → TiHCpCl2 + AlH2Cl (Cp is cyclopentadienyl, C5H5)", "note": "Its own record has doubts.", "ωB97M-V": -75.3, "PW6B95-D3(BJ)": -79.4, "PBE0-D3(BJ)": -78.1, "r²SCAN-D4": -74.7}, {"member": "TiCpCl3 + CH3OH → Ti(CH3O)CpCl2 + HCl (Cp is cyclopentadienyl, C5H5)", "ωB97M-V": 30.1, "PW6B95-D3(BJ)": 33.9, "PBE0-D3(BJ)": 28.1, "r²SCAN-D4": 20.9}, {"member": "TiCpCl3 + HBr → TiCpBrCl2 + HCl (Cp is cyclopentadienyl, C5H5)", "ωB97M-V": 57.0, "PW6B95-D3(BJ)": 46.6, "PBE0-D3(BJ)": 41.6, "r²SCAN-D4": 40.9}, {"member": "TiCpCl3 + HCOOH → Ti(HCOO)CpCl2 + HCl (Cp is cyclopentadienyl, C5H5)", "ωB97M-V": 24.9, "PW6B95-D3(BJ)": 23.1, "PBE0-D3(BJ)": 22.1, "r²SCAN-D4": 15.1}, {"member": "TiCpCl3 + HI → TiCpCl2I + HCl (Cp is cyclopentadienyl, C5H5)", "ωB97M-V": 70.6, "PW6B95-D3(BJ)": 55.3, "PBE0-D3(BJ)": 50.9, "r²SCAN-D4": 53.2}, {"member": "TiCpCl3 + Si2H6 → Ti(SiH3)CpCl2 + SiH3Cl (Cp is cyclopentadienyl, C5H5)", "ωB97M-V": 190.2, "PW6B95-D3(BJ)": 168.8, "PBE0-D3(BJ)": 181.0, "r²SCAN-D4": 193.3}, {"member": "TiCpCl3 + Si2H6 → TiHCpCl2 + SiH3SiH2Cl (Cp is cyclopentadienyl, C5H5)", "ωB97M-V": 105.2, "PW6B95-D3(BJ)": 95.3, "PBE0-D3(BJ)": 93.1, "r²SCAN-D4": 103.5}, {"member": "TiCpCl3 + SiH3N(CH3)2 → Ti(N(CH3)2)CpCl2 + SiH3Cl (Cp is cyclopentadienyl, C5H5)", "ωB97M-V": 53.3, "PW6B95-D3(BJ)": 45.5, "PBE0-D3(BJ)": 54.4, "r²SCAN-D4": 59.9}, {"member": "TiCpCl3 + SiH4 → Ti(SiH3)CpCl2 + HCl (Cp is cyclopentadienyl, C5H5)", "ωB97M-V": 185.2, "PW6B95-D3(BJ)": 176.7, "PBE0-D3(BJ)": 167.9, "r²SCAN-D4": 182.0}], "agreement": {"margin": 4.0, "all methods": {"on_each_member's_sign": {"agree": 9, "disagree": 1}, "on_each_pair's_order": {"agree": 42, "disagree": 2, "too_close_to_tell": 1}}, "PW6B95-D3(BJ) against ωB97M-V": {"on_each_member's_sign": {"agree": 9, "disagree": 0, "too_close_to_tell": 1}, "on_each_pair's_order": {"agree": 43, "disagree": 1, "too_close_to_tell": 1}, "mean_difference": -7.92, "mean_absolute_difference_as_percent_of_the_mean_size": 10.9, "mean_absolute_difference_in_changes_between_members_as_percent_of_their_mean_size": 8.8}, "PBE0-D3(BJ) against ωB97M-V": {"on_each_member's_sign": {"agree": 9, "disagree": 0, "too_close_to_tell": 1}, "on_each_pair's_order": {"agree": 43, "disagree": 0, "too_close_to_tell": 2}, "mean_difference": -7.65, "mean_absolute_difference_as_percent_of_the_mean_size": 10.8, "mean_absolute_difference_in_changes_between_members_as_percent_of_their_mean_size": 10.4}, "r²SCAN-D4 against ωB97M-V": {"on_each_member's_sign": {"agree": 9, "disagree": 0, "too_close_to_tell": 1}, "on_each_pair's_order": {"agree": 43, "disagree": 1, "too_close_to_tell": 1}, "mean_difference": -3.66, "mean_absolute_difference_as_percent_of_the_mean_size": 9.8, "mean_absolute_difference_in_changes_between_members_as_percent_of_their_mean_size": 11.9}}}]}